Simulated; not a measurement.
{"formula": "Fr3La(AsO4)2", "space_group": "P-3m1", "property": "Bader charges", "method": {"name": "r²SCAN, with Bader's analysis of the density", "program": "our DFT code", "known_error": "In our tests on over 100 crystals, our DFT code's and VASP's mean charges of an element differed by 0.01 e in the median, and by about 0.3 e at most, in perchlorates, where our DFT code's match a calculation with all the electrons."}, "notes": ["A Bader charge is not an oxidation state: in a salt it's usually smaller, and in an alloy it also counts how the atoms share the space.", "Our own script averages the atoms' charges, and gives any maximum of the density on a bond between two like atoms of a non-metal or metalloid to those atoms.", "The values leave out spin–orbit coupling.", "The remaining notes are on the crystal's structure and ground state.", "Nearly all the compounds of Fr from which the hull is built are copies of like elements' compounds, so a missing competing phase is likelier than usual.", "The gap in r²SCAN is typically 20 to 30% too narrow, by our tests."], "structure": {"cell": {"a": 6.202, "c": 8.795}, "sites": [["Fr", "1a", 0, 0, 0], ["Fr", "2d", "1/3", "2/3", 0.2456], ["La", "1b", 0, 0, 0.5], ["As", "2d", "1/3", "2/3", 0.7213], ["O", "2d", "1/3", "2/3", 0.9108], ["O", "6i", 0.1842, 0.8158, 0.6549]], "relaxed_in": "r²SCAN", "starting_structure": "a guess, made by putting other elements into another crystal's structure, with its cell estimated from like compounds, by learned potentials and a fit to DFT's volumes"}, "values": {"mean_charges_e": {"Fr": 0.89, "La": 2.27, "As": 2.78, "O": -1.31}, "mean_basin_volumes_Å3": {"Fr": 38.5, "La": 19.0, "As": 7.6, "O": 17.9}}, "ground_state": {"method": "r²SCAN", "program": "our DFT code", "energy_above_hull_meV_per_atom": 0, "magnetic_order": "none"}, "run_times": {"this_property": ["Our DFT code, r²SCAN single point with Bader charges (14 atoms, 144 k-points): 43 s on 4 vCPUs (Intel Xeon)."]}}